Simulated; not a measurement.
{"formula": "RaSrPdF6", "space_group": "Aea2", "property": "Bader charges", "method": {"name": "r²SCAN, with Bader's analysis of the density", "program": "our DFT code", "known_error": "In our tests on over 100 crystals, our DFT code's and VASP's mean charges of an element differed by 0.01 e in the median, and by about 0.3 e at most, in perchlorates, where our DFT code's match a calculation with all the electrons."}, "notes": ["Sites are numbered by element in the order of the structure's list, and are given only where an element's atoms differ by 0.05 e or more.", "A Bader charge is not an oxidation state: in a salt it's usually smaller, and in an alloy it also counts how the atoms share the space.", "Our own script averages the atoms' charges, and gives any maximum of the density on a bond between two like atoms of a non-metal or metalloid to those atoms.", "The values leave out spin–orbit coupling.", "The remaining notes are on the crystal's structure and ground state.", "Nearly all the compounds of Ra from which the hull is built are copies of like elements' compounds, so a missing competing phase is likelier than usual.", "In our tests on compounds of Rh, Ir, Pd, Pt or Au with oxygen or a halogen, the gap in r²SCAN was typically 30 to 50% narrower than HSE06's, which may itself be too wide."], "structure": {"cell": {"a": 6.05, "b": 6.055, "c": 17.212}, "sites": [["Ra", "4a", 0, 0, 0], ["Sr", "4a", 0, 0, 0.3219], ["Pd", "4a", 0, 0, 0.6698], ["F", "8b", 0.1598, 0.1595, 0.5869], ["F", "8b", 0.1639, 0.1636, 0.7513], ["F", "8b", 0.2469, 0.2565, 0.4031]], "relaxed_in": "r²SCAN", "starting_structure": "a guess, made by putting other elements into another crystal's structure, with its cell estimated from like compounds, by learned potentials and a fit to DFT's volumes"}, "values": {"mean_charges_e": {"Ra": 1.76, "Sr": 1.75, "Pd": 1.13, "F": -0.77}, "charges_of_unlike_sites_e": {"F1": -0.73, "F2": -0.73, "F3": -0.86}, "mean_basin_volumes_Å3": {"Ra": 27.3, "Sr": 17.2, "Pd": 18.4, "F": 15.5}}, "ground_state": {"method": "r²SCAN", "program": "our DFT code", "energy_above_hull_meV_per_atom": 26, "magnetic_order": "none"}, "run_times": {"this_property": ["Our DFT code, r²SCAN single point with Bader charges (18 atoms, 144 k-points): 2.1 min on 4 vCPUs (Intel Xeon)."]}}